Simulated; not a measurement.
{"property": "wetting of a surface by a metal: the energies of its first pseudomorphic layers", "metal": "Au", "substrate": "Rh(110)", "series": ["Whole layers on Rh(110), by the metal", "Whole layers of Au, by the substrate"], "slab": "The slab was cut from the bulk crystal, and its lowest 3 atoms are held. Its cell has 11 atoms.", "method": "Plane-wave PAW DFT, with a dipole correction, a 18×13 k-mesh shifted off Γ and 0.15 eV of Gaussian smearing, from which the energies are extrapolated to none. r²SCAN+rVV10 (cutoff 450 eV) chose the structures. PBEsol (420 eV), rev-vdW-DF2 (420 eV) and RPBE (420 eV) relaxed those again wherever they give a value, with no wider search. Each of these has its own lattice constant. In the DFT code each final energy had a search for lower electronic states with collinear spins, which doesn't try every magnetic order. There is no spin–orbit, zero-point or thermal term, and no vibrations were calculated. The free atom is in each method's lowest state, which needn't be the real atom's.", "search": "Each layer has one atom in the face's smallest cell. It was relaxed from each deep hollow of the best stack so far. The stacks of two and three were also built whole on the clean slab, with each layer in either of its two deepest places, and relaxed. Each method then relaxed the best again from a shifted start with no symmetry, while the other places may be saddles. The buried layer began as the first, with its atom and the substrate's top one swapped. The face's smallest cell allows nothing with a longer period, such as a slightly denser or looser layer, a dislocation, a ripple, or an alloy or antiferromagnetic order within a layer, any of which could lie lower. The clean face is unreconstructed too, which favours wetting where the real one reconstructs.", "definitions": "A layer's energy is the best stack's with it less the best without it, for each atom, over the unstrained bulk metal. If the first is negative, a whole layer is lower than large islands on this bare surface, so the metal wets it in equilibrium. If it's positive, this pseudomorphic layer alone doesn't wet.", "known_errors": "This method missed our own mark against measurements. In r²SCAN+rVV10 the first layer's sign gave the observed growth in 29 of 35 pairs, and wrongly said 'wets' in 1 and 'does not wet' in 5, while guessing that metals alone are wetted gets 29. Most of the latter misses are cobalt's. Real growth needn't be in equilibrium, and no nitride or carbide was among those pairs. On twelve of their own faces, metals' layers, which should be zero, were within 0.04 eV of it (about 1% of their cohesive energies). The smallest cell can hold a layer that isn't stable. ", "doubts": ["Some of these results are doubtful; see the notes after them."], "layers'_energies_over_the_bulk_metal_eV": {"layer 1": {"r²SCAN+rVV10": -0.54, "PBEsol": -0.59, "rev-vdW-DF2": -0.58, "RPBE": -0.55}, "layer 2": {"r²SCAN+rVV10": -0.01, "PBEsol": -0.01, "rev-vdW-DF2": -0.01, "RPBE": -0.01}, "layer 3": {"r²SCAN+rVV10": 0.03, "PBEsol": 0.03, "rev-vdW-DF2": 0.03, "RPBE": 0.03}}, "agreement_on_the_sign": {"layer 1": "all 4 methods agree", "layer 2": "too close to tell, as a value is within 0.04 eV of zero", "layer 3": "too close to tell, as a value is within 0.04 eV of zero"}, "first_layer's_change_of_the_surface_energy_J_per_m2": {"r²SCAN+rVV10": -0.86, "PBEsol": -0.93, "rev-vdW-DF2": -0.9, "RPBE": -0.84}, "first_layer's_binding_against_free_atoms_eV": {"r²SCAN+rVV10": 4.36, "PBEsol": 4.32, "rev-vdW-DF2": 3.95, "RPBE": 3.01}, "first_layer_buried_under_the_substrate's_top_layer_over_lying_on_it_eV": {"r²SCAN+rVV10": 1.06, "PBEsol": 1.11, "rev-vdW-DF2": 1.11, "RPBE": 1.07}, "free_atom's_unpaired_electrons": {"r²SCAN+rVV10": 1.0, "PBEsol": 1.0, "rev-vdW-DF2": 1.0, "RPBE": 1.0}, "bulk_metal_cohesive_energy_eV": {"r²SCAN+rVV10": 3.82, "PBEsol": 3.73, "rev-vdW-DF2": 3.37, "RPBE": 2.46}, "in_r²SCAN+rVV10": {"surface_cell_ang": [[2.679, 0.0], [0.0, 3.788]], "bulk_metal": "fcc, with a = 4.101 Å", "principal_strains_of_the_layers_percent": {"against its own fcc (110)": [-7.6, -7.6]}, "clean_slab": {"work_function_eV": 4.58}, "with 1 layer": {"neighbours_beneath_from_the_first_layer_up": ["4 Rh at 2.78 Å and 1 Rh at 2.85 Å, and straight above Rh at a depth of 2.85 Å"], "bader_charges_from_the_first_layer_up_e": [-0.16], "Hirshfeld_moments_from_the_first_layer_up_muB": [0.01], "top_layer's_d_band_centre_within_-10_to_8_eV_of_the_Fermi_level_eV": -3.55, "work_function_eV": 5.2, "atoms_ang": ["Rh 0.000 0.000 2.000", "Rh 1.339 1.894 3.339", "Rh 0.000 0.000 4.679", "Rh 1.339 1.894 6.033", "Rh 0.000 0.000 7.346", "Rh 1.339 1.894 8.696", "Rh 0.000 0.000 10.031", "Rh 1.339 1.894 11.357", "Rh 0.000 0.000 12.697", "Rh 1.339 1.894 14.033", "Rh 0.000 0.000 15.357", "Au 1.339 1.894 16.886"]}, "with 2 layers": {"neighbours_beneath_from_the_first_layer_up": ["4 Rh at 2.81 Å and 1 Rh at 2.88 Å, and straight above Rh at a depth of 2.88 Å", "4 Au at 2.81 Å and 1 Rh at 3.18 Å, and straight above Rh at a depth of 3.18 Å"], "bader_charges_from_the_first_layer_up_e": [-0.08, -0.05], "Hirshfeld_moments_from_the_first_layer_up_muB": [0.0, 0.0], "top_layer's_d_band_centre_within_-10_to_8_eV_of_the_Fermi_level_eV": -3.51, "work_function_eV": 5.06, "atoms_ang": ["Rh 0.000 0.000 2.000", "Rh 1.339 1.894 3.339", "Rh 0.000 0.000 4.679", "Rh 1.340 1.894 6.037", "Rh 0.001 0.000 7.341", "Rh 1.340 1.894 8.695", "Rh 0.001 0.000 10.040", "Rh 1.341 1.894 11.350", "Rh 0.002 0.000 12.709", "Rh 1.341 1.894 14.038", "Rh 0.002 0.000 15.333", "Au 1.341 1.894 16.915", "Au 2.680 3.788 18.509"]}, "with 3 layers": {"neighbours_beneath_from_the_first_layer_up": ["4 Rh at 2.79 Å and 1 Rh at 2.87 Å, and straight above Rh at a depth of 2.87 Å", "4 Au at 2.87 Å and 1 Rh at 3.25 Å, and straight above Rh at a depth of 3.25 Å", "4 Au at 2.83 Å, and straight above Au at a depth of 3.31 Å"], "bader_charges_from_the_first_layer_up_e": [-0.11, 0.02, -0.04], "Hirshfeld_moments_from_the_first_layer_up_muB": [0.0, 0.0, 0.0], "top_layer's_d_band_centre_within_-10_to_8_eV_of_the_Fermi_level_eV": -3.47, "work_function_eV": 5.16, "atoms_ang": ["Rh 0.000 0.000 2.000", "Rh 1.339 1.894 3.339", "Rh 0.000 0.000 4.679", "Rh 1.339 1.894 6.033", "Rh 0.000 0.000 7.342", "Rh 1.339 1.894 8.696", "Rh 0.000 0.000 10.033", "Rh 1.339 1.894 11.351", "Rh 0.000 0.000 12.704", "Rh 1.339 1.894 14.031", "Rh 0.000 0.000 15.342", "Au 1.339 1.894 16.896", "Au 2.678 3.788 18.594", "Au 4.018 5.682 20.209"]}, "with the buried layer": {"top_atoms_ang": ["Rh 0.000 0.000 12.686", "Rh 1.339 1.894 14.024", "Au 0.000 0.000 15.540", "Rh 1.339 1.894 16.885"]}}, "notes_on_the_results": {"doubts": ["The clean slab is magnetic in r²SCAN+rVV10, which may be an artefact, and the energies there include whatever of that magnetism the metal quenches."]}, "run_times": ["r²SCAN+rVV10 relaxation of a bulk metal in the DFT code, 2 runs (1 atoms): 8 to 9 s each on 8 vCPUs (AMD EPYC).", "r²SCAN+rVV10 relaxation of a clean slab (11 atoms): 296 s on 16 vCPUs (AMD EPYC).", "r²SCAN+rVV10 relaxation of whole layers, with the search for lower states, in the DFT code, 17 runs (12 to 14 atoms): 216 to 1,715 s each on 8 vCPUs (AMD EPYC, AMD EPYC 9755, Intel Xeon).", "r²SCAN+rVV10 relaxation of whole layers from a shifted start, with no symmetry, in the DFT code, 5 runs (12 to 14 atoms): 157 to 202 s each on 8 vCPUs (AMD EPYC).", "PBEsol relaxation of a bulk metal in the DFT code, 2 runs (1 atoms): 7 to 8 s each on 8 vCPUs (AMD EPYC).", "PBEsol relaxation of a clean slab (11 atoms): 32 s on 16 vCPUs (AMD EPYC).", "PBEsol relaxation of whole layers, with the search for lower states, in the DFT code, 4 runs (12 to 14 atoms): 87 to 133 s each on 8 vCPUs (AMD EPYC).", "PBEsol relaxation of whole layers from a shifted start, with no symmetry, in the DFT code, 4 runs (12 to 14 atoms): 46 to 104 s each on 8 vCPUs (AMD EPYC).", "rev-vdW-DF2 relaxation of a bulk metal in the DFT code, 2 runs (1 atoms): 7 to 8 s each on 8 vCPUs (AMD EPYC).", "rev-vdW-DF2 relaxation of a clean slab (11 atoms): 38 s on 16 vCPUs (AMD EPYC).", "rev-vdW-DF2 relaxation of whole layers, with the search for lower states, in the DFT code, 4 runs (12 to 14 atoms): 102 to 127 s each on 8 vCPUs (AMD EPYC).", "rev-vdW-DF2 relaxation of whole layers from a shifted start, with no symmetry, in the DFT code, 4 runs (12 to 14 atoms): 53 to 115 s each on 8 vCPUs (AMD EPYC).", "RPBE relaxation of a bulk metal in the DFT code, 2 runs (1 atoms): 7 to 8 s each on 8 vCPUs (AMD EPYC).", "RPBE relaxation of a clean slab (11 atoms): 40 s on 16 vCPUs (AMD EPYC).", "RPBE relaxation of whole layers, with the search for lower states, in the DFT code, 4 runs (12 to 14 atoms): 95 to 149 s each on 8 vCPUs (AMD EPYC).", "RPBE relaxation of whole layers from a shifted start, with no symmetry, in the DFT code, 4 runs (12 to 14 atoms): 56 to 91 s each on 8 vCPUs (AMD EPYC).", "r²SCAN+rVV10 single point of a clean slab, with the search for lower states, in the DFT code (11 atoms): 188 s on 16 vCPUs (AMD EPYC).", "r²SCAN+rVV10 states of a free atom in the DFT code (1 atoms): 21 s on 8 vCPUs (AMD EPYC).", "PBEsol single point of a clean slab, with the search for lower states, in the DFT code (11 atoms): 56 s on 16 vCPUs (AMD EPYC).", "PBEsol states of a free atom in the DFT code (1 atoms): 10 s on 8 vCPUs (AMD EPYC).", "rev-vdW-DF2 single point of a clean slab, with the search for lower states, in the DFT code (11 atoms): 64 s on 16 vCPUs (AMD EPYC).", "rev-vdW-DF2 states of a free atom in the DFT code (1 atoms): 17 s on 8 vCPUs (AMD EPYC).", "RPBE single point of a clean slab, with the search for lower states, in the DFT code (11 atoms): 69 s on 16 vCPUs (AMD EPYC).", "RPBE states of a free atom in the DFT code (1 atoms): 9 s on 8 vCPUs (AMD EPYC)."]}